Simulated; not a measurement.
{"formula": "Sc2Cl3", "space_group": "C2/m", "property": "orbital make-up of the electronic states", "method": {"name": "r²SCAN+rVV10, with Löwdin's projections of the states", "program": "our DFT code", "known_error": "In our tests on 61 crystals, our DFT code and VASP agreed within 0.05 eV on a centre and 1 point on a share nine times in ten, but another choice of orbitals often changes a share by 10 to 60% of itself, and typically moves a centre by 0.1 eV, or by 0.3 for an early metal's d and 0.7 for a metal's p."}, "notes": ["Our DFT code projects the states on free atoms' orbitals, made orthogonal by Löwdin's method, and our own script averages over energy, so counts and shares are approximate.", "A shell's centre is the mean energy of the middle 80% of its filled states, over all its element's atoms, and its marks are the means around their 10% and 90% points. Its count includes its share of the bonds, so a formally empty shell has one too.", "Energies are from the valence-band top, and states are counted down to −17 eV. A shell may have gaps between its marks, so its centre is a mean and needn't be a level. Weight in a distant band can pull a mark far out, and the centre too.", "The shares of the highest filled and the lowest empty state are means over any states that are degenerate with them. Those within 0.3 eV can differ, since a flatter band nearby can outweigh that state.", "The rest of the states lies in shells that aren't named, such as most elements' outer s, or in no orbital, as between the atoms. Most metals' empty p shells aren't projected on, so their neighbours' counts and shares take in part of that weight.", "The d shell of Sc is wide enough to take in part of the neighbours' states, so its weight in the filled states can be too high."], "caution": "The crystal's structure or ground state is in some doubt; see the notes after the results.", "structure": {"cell": {"a": 15.351, "b": 3.521, "c": 9.253, "beta": 108.4}, "sites": [["Sc", "4i", 0.087, 0, 0.4607], ["Sc", "4i", 0.4163, 0, 0.2406], ["Cl", "4i", 0.141, 0, 0.9581], ["Cl", "4i", 0.2964, 0, 0.3735], ["Cl", "4i", 0.4194, 0, 0.7493]], "relaxed_in": "r²SCAN+rVV10", "starting_structure": "a guess, made by putting other elements into another crystal's structure, and relaxing or resizing it with learned potentials"}, "values": {"filled_shells": {"Sc 3d": {"electrons_per_atom": 1.7, "centre_eV": -2.23, "lower_mark_eV": -6.3, "upper_mark_eV": -0.2}, "Cl 3p": {"electrons_per_atom": 5.4, "centre_eV": -5.5, "lower_mark_eV": -6.8, "upper_mark_eV": -4.3}}, "shares_within_0.3_eV_of_the_valence_band_top_percent": {"Sc 3d": 86, "Cl 3p": 6, "the rest": 8}, "shares_within_0.3_eV_of_the_conduction_band_bottom_percent": {"Sc 3d": 88, "Cl 3p": 6, "the rest": 5}, "shares_of_the_highest_filled_state_percent": {"Sc 3d": 85, "Cl 3p": 10, "the rest": 4}, "shares_of_the_lowest_empty_state_percent": {"Sc 3d": 84, "Cl 3p": 9, "the rest": 7}}, "ground_state": {"method": "r²SCAN+rVV10", "program": "our DFT code", "energy_above_hull_meV_per_atom": 0, "magnetic_order": "none"}, "notes_on_the_results": {"notes": ["The remaining notes are on the crystal's structure and ground state.", "The crystal's relaxation moved far from the starting structure.", "At its size, the gap in r²SCAN+rVV10 is typically 20 to 40% too narrow, by our tests, and can be under half the real one."]}, "run_times": {"this_property": ["Our DFT code, r²SCAN+rVV10 single point with density of states (10 atoms, 324 k-points, 1,792-point k-mesh for the density of states): 59 s on 16 vCPUs (Intel Xeon)."]}}